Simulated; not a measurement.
{"material": "R-3c RhF₃(01-12) on P6₃/mmc WS₂(0001)", "family": "junctions of semiconductors and insulators", "design": {"substrate": "WS2", "film": "RhF3", "fit": 1}, "method": "One abrupt interface between two stoichiometric slabs in vacuum, at 0 K, with the film strained to the substrate. Indices are on the axes of each space group's standard setting. Each crystal was relaxed beforehand in r²SCAN+rVV10 in VASP. The learned potential PET-MAD ranked its faces and endings, and with D3 chose the arrangement, and but for magnetic metals and some other magnets set the film's thinning and inner displacements and each slab's far face, which DFT holds as they are. r²SCAN+rVV10 in our DFT code (PAW, 480 eV, dipole correction) relaxed up to 6 Å on each side of the interface, and the same atoms of each slab alone, for up to three pairs of endings. The values are those of the pair with the highest work of separation less the cost of its two cuts, which is the potential's less what the bare slabs gain in DFT. Band edges are those of the unstrained bulk crystals in HSE06, plus any spin–orbit shift from r²SCAN in VASP, lined up by the atoms' potentials in each slab's middle, and followed to the interface along any field there.", "check_against_measurements": {"summary": "The valence offsets were compared with published measurements on 103 pairs, whatever face was measured, and the conduction offsets on 40, many of them derived from measured gaps. They were 0.91 and 0.93 eV off (root mean square). Half of the valence offsets were within 0.38 eV, but 19 missed by over 1 eV, and the worst by 3.9 eV. Sorted afterwards, those with a face that is said to be made neutral by a partly filled plane, or with a warning of a field, did no better than predicting no change, and those with a gap of over 6 eV were about 1.2 eV off. The work and the dipole are unchecked. About a fifth of the library was added after this comparison: most of its magnets, ordered alloys and semimetals, every crystal of over 24 atoms, and those with Pr, Nd or a noble gas.", "properties": {"valence offset": {"bar": "missed, with a mean error in a change of 0.92 eV, against a bar of 0.35 and 1.76 for predicting no change", "least_change_taken_as_resolved": "0.95 eV"}, "conduction offset": {"bar": "missed, with a mean error in a change of 0.70 eV, against a bar of 0.35 and 1.42 for predicting no change", "least_change_taken_as_resolved": "0.95 eV"}}}, "known_limit": "Our DFT code often warns that a k-mesh, which is shifted off Γ, lacks the crystal's symmetry. For 107 bulk crystals with that warning, the HSE06 gaps were within 0.1 eV of VASP's. Its effect on the slabs is untested.", "warnings": ["Nothing tests how far the two crystals would react in time, or whether this interface could be grown. Other faces, endings or oxygen contents can give very different values."], "caution": "Some of these results are doubtful; see the notes after them.", "substrate": {"formula": "WS2", "space_group": "P6_3/mmc", "lattice_lengths_A": [3.167, 3.167, 12.419], "face": "(0001)", "cells_in_the_ending": 1, "outer_planes_before_relaxing": "S, W at 1.6 Å", "on_the_relaxed_bare_face": "each element's outermost atom lies at a depth of 0.0 Å for S and 1.6 Å for W", "hse06_gap_eV": 1.5, "r2scan_rvv10_gap_without_spin_orbit_coupling_eV": 1.11, "spin_orbit_coupling_included": true, "bare_ionisation_energy_eV": 5.45, "bare_electron_affinity_eV": 3.95}, "film": {"formula": "RhF3", "space_group": "R-3c", "lattice_lengths_A": [4.837, 4.837, 13.542], "face": "(01-12)", "cells_in_the_ending": 1, "outer_planes_before_relaxing": "F, F₂ at 1.2 Å, Rh₂ at 1.8 Å, F₂ at 2.4 Å (the cut goes through a plane of F₂, and leaves it partly filled, with F)", "on_the_relaxed_bare_face": "each element's outermost atom lies at a depth of 0.0 Å for F and 1.7 Å for Rh", "note": "The lattice lengths are the unstrained crystal's, and the bare levels the strained film's.", "hse06_gap_eV": 3.2, "r2scan_rvv10_gap_without_spin_orbit_coupling_eV": 1.43, "spin_orbit_coupling_included": true, "bare_ionisation_energy_eV": 9.53, "bare_electron_affinity_eV": 6.33}, "fit": "2 cells of RhF₃(01-12) on 6 of WS₂(0001), with [01-1-1] along [1-100], in 52.1 Å² and 184 atoms; the film is strained by +3.4% and −1.8% in the plane and +0.5% along its normal", "values": {"valence_offset_eV": -1.9, "conduction_offset_eV": -0.2, "work_of_separation_J_per_m2": 0.34, "shortest_distance_across_A": 2.69, "interface_dipole_eV": 2.18, "alignment": "staggered (type II), with the lower conduction edge in RhF₃ and the higher valence edge in WS₂"}, "standard_errors": {}, "definitions": {"valence_offset_eV": "The film's valence edge less the substrate's.", "conduction_offset_eV": "The film's conduction edge less the substrate's.", "work_of_separation_J_per_m2": "The energy to part the interface into two relaxed slabs, with the film still strained.", "shortest_distance_across_A": "The shortest distance between an atom of the substrate and one of the film.", "interface_dipole_eV": "How far joining raises the film's levels against the substrate's, from where a common vacuum level puts them."}, "search": ["the learned potential PET-MAD, with D3's dispersion, relaxed 32 placings, and has a work of separation of 0.44 J/m² for this one", "WS₂ ends, before relaxing and in one cell of its face, in S, W at 1.6 Å", "RhF₃ ends, before relaxing and in one cell of its face, in F, F₂ at 1.2 Å, Rh₂ at 1.8 Å, F₂ at 2.4 Å (the cut goes through a plane of F₂, and leaves it partly filled, with F)"], "other_endings": [], "bonding": "shortest distance across 2.69 Å (F–S, the film's atom first); contacts within 1.17 times their covalent radii and 0.7 Å of both atoms' shortest: none", "structure": {"cell_A": [[0.0, 5.486, 0.0], [-9.502, 0.0, 0.0], [0.0, 0.0, 64.0]], "symbols": "S W S S W S S W S S W S S W S S W S S W S S W S S W S S W S S W S S W S S W S S W S S W S S W S S W S S W S S W S S W S S W S S W S S W S S W S F F F Rh Rh F F F F F F Rh Rh F F F F F F Rh Rh F F F F F F Rh Rh F F F F F F Rh Rh F F F F F F Rh Rh F F F F F F Rh Rh F F F F F F Rh Rh F F F F F F Rh Rh F F F F F F Rh Rh F F F F F F Rh Rh F F F F F F Rh Rh F F F F F F Rh Rh F F F F F F Rh Rh F F F", "substrate_atoms": 72, "positions_from_the_learned_potential_A": [[-4.75, 0.91, 7.68], [-6.34, 1.83, 9.24], [-4.75, 0.91, 10.8], [-6.33, 1.83, 13.85], [-4.75, 0.91, 15.41], [-6.33, 1.83, 16.98], [-4.75, 0.91, 20.06], [-6.33, 1.83, 21.62], [-4.75, 0.91, 23.19], [-6.33, 5.48, 26.19], [-4.74, 4.57, 27.75], [-6.33, 0.0, 29.31], [-6.33, 3.66, 7.68], [-7.92, 4.57, 9.24], [-6.33, 3.66, 10.8], [-7.92, 4.57, 13.85], [-6.33, 3.66, 15.41], [-7.92, 4.57, 16.98], [-6.33, 3.66, 20.06], [-7.92, 4.57, 21.62], [-6.33, 3.66, 23.19], [-7.92, 2.75, 26.19], [-6.33, 1.83, 27.74], [-7.91, 2.75, 29.31], [-1.58, 0.91, 7.68], [-3.17, 1.83, 9.24], [-1.58, 0.91, 10.8], [-3.17, 1.83, 13.85], [-1.58, 0.91, 15.41], [-3.17, 1.83, 16.98], [-1.58, 0.91, 20.06], [-3.17, 1.83, 21.62], [-1.58, 0.91, 23.19], [-3.16, 5.48, 26.19], [-1.58, 4.58, 27.76], [-3.16, 0.0, 29.31], [-3.17, 3.66, 7.68], [-4.75, 4.57, 9.24], [-3.17, 3.66, 10.8], [-4.75, 4.57, 13.85], [-3.17, 3.66, 15.41], [-4.75, 4.57, 16.98], [-3.17, 3.66, 20.06], [-4.75, 4.57, 21.62], [-3.17, 3.66, 23.19], [-4.75, 2.74, 26.18], [-3.16, 1.82, 27.74], [-4.75, 2.72, 29.29], [-7.92, 0.91, 7.68], [-0.0, 1.83, 9.24], [-7.92, 0.91, 10.8], [-0.0, 1.83, 13.85], [-7.92, 0.91, 15.41], [-0.0, 1.83, 16.98], [-7.92, 0.91, 20.06], [-0.0, 1.83, 21.62], [-7.92, 0.91, 23.19], [-9.5, 0.0, 26.2], [-7.92, 4.58, 27.76], [-9.5, 0.02, 29.31], [-9.5, 3.66, 7.68], [-1.58, 4.57, 9.24], [-9.5, 3.66, 10.8], [-1.58, 4.57, 13.85], [-0.0, 3.66, 15.41], [-1.58, 4.57, 16.98], [-0.0, 3.66, 20.06], [-1.58, 4.57, 21.62], [-0.0, 3.66, 23.19], [-1.58, 2.75, 26.19], [-9.5, 1.84, 27.75], [-1.59, 2.74, 29.31], [-7.8, 0.73, 56.32], [-5.35, 5.41, 55.24], [-4.59, 2.67, 55.27], [-3.79, 0.96, 54.62], [-6.16, 3.71, 54.61], [-6.97, 1.98, 54.02], [-7.76, 4.72, 54.02], [-5.4, 3.92, 52.82], [-4.67, 1.19, 52.81], [-7.84, 3.14, 51.63], [-7.03, 0.4, 51.63], [-6.24, 4.16, 51.03], [-3.87, 1.41, 51.03], [-4.65, 5.18, 50.43], [-5.45, 2.44, 50.42], [-7.81, 1.65, 49.24], [-7.05, 4.4, 49.24], [-5.45, 0.87, 48.06], [-4.65, 3.61, 48.06], [-3.87, 1.89, 47.45], [-6.24, 4.63, 47.45], [-7.03, 2.9, 46.85], [-7.83, 0.16, 46.84], [-5.43, 4.86, 45.66], [-4.67, 2.12, 45.66], [-7.83, 4.07, 44.48], [-7.03, 1.33, 44.48], [-6.24, 5.09, 43.87], [-3.86, 2.35, 43.87], [-4.65, 0.62, 43.27], [-5.45, 3.37, 43.27], [-7.81, 2.58, 42.08], [-7.05, 5.33, 42.08], [-5.45, 1.8, 40.9], [-4.65, 4.54, 40.91], [-3.87, 2.82, 40.3], [-6.24, 0.07, 40.29], [-7.03, 3.83, 39.69], [-7.83, 1.09, 39.69], [-5.43, 0.3, 38.51], [-4.67, 3.05, 38.51], [-7.83, 5.0, 37.32], [-7.03, 2.26, 37.33], [-6.24, 0.54, 36.71], [-3.86, 3.28, 36.72], [-4.65, 1.56, 36.12], [-5.45, 4.3, 36.12], [-7.81, 3.55, 34.93], [-7.09, 0.8, 34.94], [-5.52, 2.74, 33.73], [-4.72, 0.01, 33.77], [-3.95, 3.79, 33.15], [-6.33, 1.0, 33.12], [-7.2, 4.81, 32.45], [-7.9, 2.04, 32.46], [-4.76, 4.18, 31.47], [-3.05, 0.73, 56.32], [-0.6, 5.41, 55.24], [-9.34, 2.67, 55.27], [-8.54, 0.96, 54.62], [-1.4, 3.71, 54.61], [-2.22, 1.98, 54.02], [-3.01, 4.72, 54.02], [-0.65, 3.92, 52.82], [-9.42, 1.19, 52.81], [-3.09, 3.14, 51.63], [-2.28, 0.4, 51.63], [-1.49, 4.16, 51.03], [-8.62, 1.41, 51.03], [-9.4, 5.18, 50.43], [-0.7, 2.44, 50.42], [-3.06, 1.65, 49.24], [-2.3, 4.4, 49.24], [-0.7, 0.87, 48.06], [-9.4, 3.61, 48.06], [-8.62, 1.89, 47.45], [-1.49, 4.63, 47.45], [-2.28, 2.9, 46.85], [-3.07, 0.16, 46.84], [-0.68, 4.86, 45.66], [-9.42, 2.12, 45.66], [-3.08, 4.07, 44.48], [-2.28, 1.33, 44.48], [-1.49, 5.09, 43.87], [-8.62, 2.35, 43.87], [-9.4, 0.62, 43.27], [-0.7, 3.37, 43.27], [-3.06, 2.58, 42.08], [-2.3, 5.33, 42.08], [-0.7, 1.8, 40.9], [-9.4, 4.54, 40.91], [-8.62, 2.82, 40.3], [-1.49, 0.07, 40.29], [-2.28, 3.83, 39.69], [-3.07, 1.09, 39.69], [-0.68, 0.3, 38.51], [-9.42, 3.05, 38.51], [-3.08, 5.0, 37.32], [-2.28, 2.26, 37.33], [-1.49, 0.54, 36.71], [-8.61, 3.29, 36.72], [-9.4, 1.56, 36.12], [-0.7, 4.3, 36.12], [-3.06, 3.48, 34.92], [-2.34, 0.76, 34.94], [-0.77, 2.72, 33.78], [-9.49, 5.47, 33.72], [-8.71, 3.74, 33.15], [-1.59, 1.02, 33.13], [-2.41, 4.83, 32.46], [-3.14, 2.1, 32.43], [-0.04, 3.85, 31.44]], "relaxed_positions_A": [[-4.75, 0.91, 7.68], [-6.34, 1.83, 9.24], [-4.75, 0.91, 10.8], [-6.33, 1.83, 13.85], [-4.75, 0.91, 15.41], [-6.33, 1.83, 16.98], [-4.75, 0.91, 20.06], [-6.33, 1.83, 21.62], [-4.75, 0.91, 23.19], [-6.33, 5.48, 26.23], [-4.75, 4.57, 27.79], [-6.33, 0.01, 29.35], [-6.33, 3.66, 7.68], [-7.92, 4.57, 9.24], [-6.33, 3.66, 10.8], [-7.92, 4.57, 13.85], [-6.33, 3.66, 15.41], [-7.92, 4.57, 16.98], [-6.33, 3.66, 20.06], [-7.92, 4.57, 21.62], [-6.33, 3.66, 23.19], [-7.92, 2.76, 26.23], [-6.33, 1.83, 27.77], [-7.9, 2.75, 29.35], [-1.58, 0.91, 7.68], [-3.17, 1.83, 9.24], [-1.58, 0.91, 10.8], [-3.17, 1.83, 13.85], [-1.58, 0.91, 15.41], [-3.17, 1.83, 16.98], [-1.58, 0.91, 20.06], [-3.17, 1.83, 21.62], [-1.58, 0.91, 23.19], [-3.16, 5.48, 26.23], [-1.58, 4.58, 27.8], [-3.16, 0.01, 29.35], [-3.17, 3.66, 7.68], [-4.75, 4.57, 9.24], [-3.17, 3.66, 10.8], [-4.75, 4.57, 13.85], [-3.17, 3.66, 15.41], [-4.75, 4.57, 16.98], [-3.17, 3.66, 20.06], [-4.75, 4.57, 21.62], [-3.17, 3.66, 23.19], [-4.75, 2.75, 26.22], [-3.16, 1.83, 27.77], [-4.75, 2.72, 29.33], [-7.92, 0.91, 7.68], [-0.0, 1.83, 9.24], [-7.92, 0.91, 10.8], [0.0, 1.83, 13.85], [-7.92, 0.91, 15.41], [0.0, 1.83, 16.98], [-7.92, 0.91, 20.06], [0.0, 1.83, 21.62], [-7.92, 0.91, 23.19], [-9.5, 0.01, 26.24], [-7.92, 4.58, 27.8], [-9.5, 0.03, 29.35], [-9.5, 3.66, 7.68], [-1.58, 4.57, 9.24], [-9.5, 3.66, 10.8], [-1.58, 4.57, 13.85], [0.0, 3.66, 15.41], [-1.58, 4.57, 16.98], [0.0, 3.66, 20.06], [-1.58, 4.57, 21.62], [0.0, 3.66, 23.19], [-1.58, 2.76, 26.23], [-9.5, 1.84, 27.78], [-1.59, 2.74, 29.35], [-7.8, 0.72, 56.35], [-5.35, 5.4, 55.27], [-4.59, 2.66, 55.3], [-3.79, 0.96, 54.65], [-6.16, 3.71, 54.64], [-6.97, 1.98, 54.04], [-7.77, 4.72, 54.04], [-5.4, 3.92, 52.84], [-4.68, 1.19, 52.84], [-7.84, 3.13, 51.65], [-7.04, 0.39, 51.66], [-6.25, 4.16, 51.06], [-3.88, 1.41, 51.05], [-4.66, 5.18, 50.45], [-5.45, 2.44, 50.45], [-7.81, 1.65, 49.27], [-7.05, 4.39, 49.27], [-5.46, 0.86, 48.08], [-4.66, 3.61, 48.09], [-3.87, 1.88, 47.48], [-6.24, 4.62, 47.48], [-7.03, 2.9, 46.87], [-7.83, 0.16, 46.87], [-5.44, 4.85, 45.69], [-4.68, 2.12, 45.69], [-7.83, 4.07, 44.5], [-7.03, 1.33, 44.51], [-6.25, 5.09, 43.9], [-3.87, 2.35, 43.9], [-4.66, 0.62, 43.29], [-5.45, 3.37, 43.29], [-7.81, 2.58, 42.11], [-7.05, 5.32, 42.11], [-5.46, 1.79, 40.92], [-4.66, 4.54, 40.93], [-3.87, 2.81, 40.32], [-6.24, 0.07, 40.32], [-7.03, 3.83, 39.72], [-7.83, 1.09, 39.71], [-5.44, 0.3, 38.53], [-4.68, 3.05, 38.53], [-7.83, 5.0, 37.35], [-7.03, 2.26, 37.35], [-6.25, 0.54, 36.74], [-3.86, 3.28, 36.75], [-4.65, 1.55, 36.16], [-5.46, 4.3, 36.15], [-7.79, 3.55, 34.98], [-7.11, 0.8, 34.98], [-5.52, 2.71, 33.79], [-4.73, -0.0, 33.85], [-3.95, 3.79, 33.2], [-6.32, 0.98, 33.19], [-7.19, 4.8, 32.53], [-7.9, 2.02, 32.55], [-4.79, 4.22, 31.56], [-3.05, 0.72, 56.35], [-0.6, 5.4, 55.27], [-9.34, 2.66, 55.3], [-8.54, 0.96, 54.65], [-1.41, 3.71, 54.64], [-2.22, 1.98, 54.04], [-3.02, 4.72, 54.04], [-0.65, 3.92, 52.84], [-9.43, 1.19, 52.84], [-3.09, 3.13, 51.65], [-2.29, 0.39, 51.66], [-1.5, 4.16, 51.06], [-8.63, 1.41, 51.05], [-9.41, 5.18, 50.45], [-0.7, 2.44, 50.45], [-3.06, 1.65, 49.27], [-2.3, 4.39, 49.27], [-0.71, 0.86, 48.08], [-9.41, 3.61, 48.09], [-8.62, 1.88, 47.48], [-1.49, 4.62, 47.48], [-2.28, 2.9, 46.87], [-3.08, 0.16, 46.87], [-0.69, 4.85, 45.69], [-9.43, 2.12, 45.69], [-3.08, 4.07, 44.5], [-2.28, 1.33, 44.51], [-1.5, 5.09, 43.9], [-8.62, 2.35, 43.9], [-9.41, 0.62, 43.29], [-0.7, 3.37, 43.29], [-3.06, 2.58, 42.11], [-2.3, 5.32, 42.11], [-0.71, 1.79, 40.92], [-9.41, 4.54, 40.93], [-8.62, 2.81, 40.32], [-1.49, 0.07, 40.32], [-2.28, 3.83, 39.72], [-3.08, 1.09, 39.71], [-0.69, 0.3, 38.53], [-9.43, 3.05, 38.53], [-3.08, 5.0, 37.35], [-2.28, 2.26, 37.35], [-1.5, 0.54, 36.74], [-8.61, 3.28, 36.75], [-9.4, 1.55, 36.16], [-0.71, 4.3, 36.15], [-3.04, 3.46, 34.97], [-2.35, 0.75, 34.97], [-0.77, 2.7, 33.84], [-9.5, 5.46, 33.78], [-8.72, 3.73, 33.2], [-1.58, 1.02, 33.18], [-2.4, 4.82, 32.54], [-3.14, 2.09, 32.5], [-0.06, 3.83, 31.5]], "largest_force_eV_per_A": 0.02}, "notes_on_the_results": {"warnings": ["Alone, the slab of RhF₃ has states deep in its gap, as a face that isn't fully reconstructed does. Its bare levels, the dipole and the work may therefore be far from a real surface's, and so may the line-up where the crystals hardly bond.", "The joined cell has next to no gap in r²SCAN, so the offsets depend on how the states there are filled.", "The joined cell has rearranged, moving an atom of S in WS₂ by 1.8 Å, and another search could end elsewhere.", "Alone, the slab of WS₂ has rearranged, moving an atom of W by 1.8 Å, much as in the joined cell. Its bare levels are that slab's, and the work is measured against it."]}, "run_times": ["structure search with the learned potential PET-MAD and D3 (184 atoms): 540 s on 16 vCPUs (AMD EPYC).", "r²SCAN+rVV10 potentials and edges of a bulk crystal in our DFT code, 2 runs (6 to 8 atoms): 4 to 7 s each on 16 vCPUs (AMD EPYC).", "HSE06 band edges of a bulk crystal in our DFT code, 2 runs (6 to 8 atoms): 6 to 10 s each on 16 vCPUs (AMD EPYC).", "r²SCAN+rVV10 relaxation of a slab in our DFT code, 3 runs (72 to 184 atoms): 77 to 1,098 s each on 16 vCPUs (Intel Xeon).", "r²SCAN+rVV10 single point of a slab in our DFT code, 3 runs (72 to 184 atoms): 27 to 298 s each on 16 vCPUs (Intel Xeon)."]}